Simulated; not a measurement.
{"material": "amorphous La₅₈Si₃₆Y₆ oxide", "family": "silicate, aluminate and oxynitride glasses", "design": {"Al": 0, "Mg": 0, "Sr": 0, "La": 58, "Y": 6, "Sc": 0, "Ta": 0, "Ti": 0, "nitrogen": 0}, "nominal_atomic_percent": {"La": 21.64, "Si": 13.43, "Y": 2.24, "O": 62.69}, "method": "One small cell of this glass, which a learned potential quenched from the melt. r²SCAN in the DFT code relaxed the atoms without spin, in a cell whose volume the potential had set, and HSE06 was run on the result. A gap lies between a cell's highest filled and lowest empty levels at Γ, so tail and defect states count. The formation energy is from the elements' crystals and O₂ and N₂ molecules, with no correction. The quench is many orders of magnitude faster than any real melt's, and the glass has no hydrogen or pores, so a deposited film may be denser or lighter. This composition may crystallise or unmix when it is really melted.", "check_against_measurements": "None of these values has been checked against measurements.", "atoms_in_the_cell": {"La": 18, "O": 52, "Si": 11, "Y": 2}, "shows_crystalline_order": false, "formation_energy_ev_per_atom": -3.485, "r2scan_gap_ev": 4.488, "hse06_gap_ev": 5.583, "relaxation": {"converged": true, "steps": 7, "energy_change_ev": -0.098, "largest_force_left_ev_per_angstrom": 0.063}, "structure_from_the_learned_potential": {"cubic_cell_side_angstrom": 10.781, "positions_angstrom": {"La": [[6.981, 8.398, 9.864], [1.421, 0.826, 2.047], [5.494, 8.727, 6.279], [9.226, 5.731, 1.609], [10.761, 8.349, 3.811], [1.884, 0.757, 5.879], [1.941, 5.504, 5.528], [7.406, 3.008, 4.065], [3.556, 7.997, 2.397], [5.334, 0.42, 0.833], [6.846, 1.158, 7.511], [3.315, 6.065, 9.225], [0.139, 8.529, 10.649], [9.879, 3.311, 7.228], [3.77, 3.657, 2.613], [6.529, 5.109, 7.482], [8.204, 2.533, 10.566], [2.841, 2.117, 9.479]], "O": [[10.689, 9.886, 8.662], [9.236, 1.29, 8.787], [7.27, 9.638, 7.638], [6.945, 6.897, 1.159], [3.337, 1.873, 1.023], [4.03, 4.225, 7.834], [0.891, 1.566, 7.986], [6.271, 1.475, 9.786], [5.104, 9.961, 2.961], [0.336, 3.589, 5.186], [10.11, 6.913, 5.863], [3.217, 9.593, 6.426], [8.741, 1.381, 5.662], [3.203, 0.707, 3.947], [2.45, 8.151, 10.029], [1.553, 9.195, 2.074], [5.576, 0.215, 5.361], [2.041, 4.277, 10.286], [4.644, 8.852, 0.409], [3.298, 3.496, 5.306], [1.356, 3.08, 2.816], [5.948, 5.962, 9.688], [4.527, 5.504, 1.019], [7.248, 9.825, 0.829], [0.57, 0.858, 10.518], [3.567, 5.867, 3.68], [0.48, 4.841, 8.339], [7.068, 4.353, 0.852], [8.341, 1.031, 3.071], [0.341, 6.221, 10.772], [3.725, 1.717, 7.242], [4.704, 8.367, 8.644], [4.917, 6.227, 5.952], [5.869, 4.76, 3.787], [0.013, 0.382, 4.081], [9.05, 7.816, 9.23], [8.394, 4.747, 5.734], [5.824, 3.076, 6.273], [7.614, 7.125, 6.416], [5.592, 7.542, 3.823], [3.573, 10.661, 9.728], [0.652, 9.301, 6.188], [9.52, 8.092, 1.79], [9.474, 3.729, 2.95], [7.839, 3.452, 8.35], [2.174, 7.85, 4.718], [8.45, 6.742, 3.82], [2.211, 7.178, 7.237], [5.424, 1.814, 3.128], [10.054, 3.925, 10.566], [0.503, 5.551, 3.42], [8.711, 9.609, 4.521]], "Si": [[5.083, 6.061, 4.331], [4.842, 0.483, 3.937], [3.769, 9.075, 9.8], [6.078, 5.624, 0.535], [10.723, 0.665, 9.017], [0.508, 4.804, 9.974], [9.147, 0.429, 4.339], [8.65, 6.336, 5.382], [2.065, 8.471, 6.259], [0.188, 3.936, 3.58], [4.211, 3.132, 6.593]], "Y": [[7.413, 8.622, 2.693], [9.357, 8.668, 7.249]]}}, "structure_relaxed_by_dft": {"cubic_cell_side_angstrom": 10.781, "positions_angstrom": {"La": [[6.978, 8.389, 9.89], [1.377, 0.861, 2.037], [5.512, 8.712, 6.291], [9.218, 5.731, 1.577], [10.731, 8.331, 3.819], [1.898, 0.777, 5.861], [1.972, 5.532, 5.572], [7.416, 3.035, 4.072], [3.519, 8.056, 2.445], [5.343, 0.405, 0.844], [6.853, 1.164, 7.508], [3.333, 6.042, 9.276], [0.154, 8.524, 10.661], [9.883, 3.313, 7.229], [3.763, 3.646, 2.623], [6.547, 5.105, 7.484], [8.215, 2.492, 10.586], [2.852, 2.095, 9.47]], "O": [[10.655, 9.872, 8.698], [9.237, 1.294, 8.786], [7.276, 9.631, 7.653], [6.924, 6.854, 1.154], [3.329, 1.861, 1.024], [4.003, 4.225, 7.827], [0.903, 1.532, 8.011], [6.301, 1.438, 9.774], [5.124, 9.955, 2.971], [0.341, 3.657, 5.205], [10.092, 6.925, 5.868], [3.217, 9.614, 6.416], [8.733, 1.389, 5.615], [3.208, 0.682, 3.927], [2.486, 8.116, 10.082], [1.523, 9.211, 2.057], [5.586, 0.201, 5.36], [2.035, 4.231, 10.262], [4.666, 8.866, 0.428], [3.306, 3.486, 5.296], [1.356, 3.133, 2.837], [5.951, 5.932, 9.686], [4.506, 5.443, 0.968], [7.262, 9.811, 0.87], [0.519, 0.838, 10.545], [3.567, 5.881, 3.657], [0.502, 4.843, 8.307], [7.036, 4.298, 0.848], [8.393, 1.137, 3.022], [0.379, 6.2, 10.753], [3.748, 1.716, 7.224], [4.704, 8.338, 8.66], [4.896, 6.199, 5.943], [5.864, 4.773, 3.762], [0.01, 0.372, 4.067], [9.054, 7.773, 9.225], [8.38, 4.765, 5.761], [5.827, 3.1, 6.27], [7.593, 7.154, 6.396], [5.593, 7.54, 3.852], [3.575, 10.64, 9.707], [0.648, 9.329, 6.198], [9.524, 8.069, 1.765], [9.488, 3.801, 2.977], [7.828, 3.442, 8.346], [2.175, 7.865, 4.731], [8.467, 6.735, 3.823], [2.206, 7.214, 7.248], [5.43, 1.809, 3.138], [10.047, 3.914, 10.517], [0.529, 5.619, 3.439], [8.672, 9.645, 4.424]], "Si": [[5.073, 6.057, 4.328], [4.847, 0.477, 3.943], [3.786, 9.057, 9.822], [6.067, 5.584, 0.527], [10.711, 0.654, 9.028], [0.514, 4.784, 9.945], [9.144, 0.452, 4.285], [8.637, 6.347, 5.389], [2.058, 8.499, 6.263], [0.202, 4.012, 3.598], [4.216, 3.138, 6.584]], "Y": [[7.389, 8.601, 2.696], [9.35, 8.646, 7.285]]}}, "run_times": ["a learned potential's quench at 7 K/ps in LAMMPS, 4 melts to a run, 4 runs (402 atoms): 3,413 to 3,513 s each on 4 vCPUs (AMD EPYC).", "a learned potential's quench of 6 small cells in LAMMPS (83 atoms): 247 s on 4 vCPUs (AMD EPYC).", "r²SCAN relaxation, 6 runs (78 to 83 atoms): 33 to 85 s each on 16 vCPUs (AMD EPYC, Intel Xeon).", "r²SCAN single point, 6 runs (78 to 83 atoms): 7 to 16 s each on 16 vCPUs (AMD EPYC, Intel Xeon).", "HSE06 single point, 6 runs (78 to 83 atoms): 19 to 49 s each on 16 vCPUs (AMD EPYC, Intel Xeon)."]}